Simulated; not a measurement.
{"formula": "LiCmTe2", "space_group": "R-3m", "property": "magnetic ground state among collinear orders", "method": {"name": "r²SCAN+rVV10", "program": "dft", "known_error": "On compounds of Ce, Yb and the actinides in our tests, it told rightly whether a magnet has a net moment or is an antiferromagnet in 29 of 41, and gave moments to 30 of 43 that have no magnetic order."}, "notes": ["The moments are spins alone, and a site's is that within a sphere whose radius is about 0.4 of its atom's shortest bond.", "The values with spin–orbit coupling rest on a further run, with no atom moved and the spins started along c. All the others leave it out.", "Nearly all the compounds of Cm from which the hull is built are copies of like elements' compounds, so a missing competing phase is likelier than usual.", "The gap in r²SCAN+rVV10 is typically 20 to 30% too narrow, by our tests.", "With spin–orbit coupling a gap in r²SCAN+rVV10 is usually too narrow, so it needn't be nearer the real one than the gap without.", "The nearest spins form triangles, whose three spins can't all be opposed. So a non-collinear order, which this search leaves out, may be lower."], "caution": "Some of these results are doubtful; see the notes after them.", "structure": {"cell": {"a": 4.394, "c": 21.098}, "sites": [["Li", "3a", 0, 0, 0], ["Cm", "3b", 0, 0, 0.5], ["Te", "6c", 0, 0, 0.253]], "relaxed_in": "r²SCAN+rVV10", "starting_structure": "a guess, made by putting other elements into another crystal's structure, with its cell estimated from like compounds, by learned potentials and a fit to DFT's volumes"}, "values": {"magnetic_order": "antiferromagnetic", "kind_of_order_is_decided_in_this_method": true, "net_moment_μB_per_formula_unit": 0.0, "site_moments_μB": {"Cm": [6.83, -6.83]}, "with_spin_orbit": {"sizes_of_spin_moments_μB": {"Cm": 6.67}}, "without_it_on_the_same_k_points": {"sizes_of_spin_moments_μB": {"Cm": 6.83}}, "list_of_orders": [{"order": "the ground state's order (spins opposed in 2/3 of the Cm–Cm pairs at 4.39 Å and 1/3 at 7.48 Å)", "energy_meV_per_magnetic_atom": -3.8}, {"order": "spins opposed in 2/3 of the Cm–Cm pairs at 4.39 Å and 2/3 at 7.48 Å", "energy_meV_per_magnetic_atom": -3.6}, {"order": "spins opposed in none of the Cm–Cm pairs at 4.39 Å and all at 7.48 Å", "energy_meV_per_magnetic_atom": -0.9}, {"order": "parallel spins", "energy_meV_per_magnetic_atom": 0}]}, "ground_state": {"method": "r²SCAN+rVV10", "program": "dft", "energy_above_hull_meV_per_atom": 0}, "notes_on_the_results": {"notes": ["By their coarse meshes of k-points, the list's energies can be several meV off.", "Spins are opposed in 2/3 of the Cm–Cm pairs at 4.39 Å. The spins form alternating (101) layers, 3.7 Å apart.", "This is the lowest state found from four collinear starts. The list's distances and energies, per Cm, are from rougher runs with fewer k-points, on the structure relaxed from parallel spins. With the full k-points, and relaxed only where that promised a gain, this state lies 3.8 meV per Cm below parallel spins. Relaxing this order promised next to no gain, so its structure is the one to which the parallel start relaxed."]}}